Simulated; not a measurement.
{"series": "The size of Mg on a site of In in crystals with a gap, at the charge -1", "what_changes": "the host", "about": "These values are gathered from the members' own records, and the series may have further members that aren't given here. A pair of members is compared in the methods that have both. The methods disagree on it if two put it in opposite orders, each by more than any stated margin, and it's otherwise too close to tell if one is within that margin. Signs are counted likewise. A percentage is null where the mean size is within the margin. Agreement between methods doesn't show that they're right.", "quantities": [{"quantity": "the relaxation volume with the Fermi level tied to the valence band's edge, in Å³", "methods_and_checks": ["Plane-wave PAW DFT, from supercells' stresses, with each method on its own lattice. Against measurements, and as a share of their mean size, HSE06 missed the volumes of 12 dopants in Si, Ge, GaAs and diamond by 20% on average, the pressure shifts of 16 levels in Si, Ge, GaAs and InP by 19%, and the traceless dipoles of 6 defects in Si and diamond by 26%, with every clear sign right. Most of those levels' shifts are largely the band's own. No other host was checked, and so no oxide or nitride."], "members": [{"member": "bixbyite In2O3", "HSE06": -3.7, "DD-r²SCAN": -3.7, "r²SCAN": -4.3}, {"member": "zinc-blende InP", "HSE06": -2.9, "DD-r²SCAN": -2.8, "r²SCAN": -3.2}], "agreement": {"margin": 0.7, "all methods": {"on_each_member's_sign": {"agree": 2, "disagree": 0}, "on_each_pair's_order": {"agree": 1, "disagree": 0}}, "DD-r²SCAN against HSE06": {"on_each_member's_sign": {"agree": 2, "disagree": 0}, "on_each_pair's_order": {"agree": 1, "disagree": 0}, "mean_difference": 0.05, "mean_absolute_difference_as_percent_of_the_mean_size": 1.5, "mean_absolute_difference_in_changes_between_members_as_percent_of_their_mean_size": 12.5}, "r²SCAN against HSE06": {"on_each_member's_sign": {"agree": 2, "disagree": 0}, "on_each_pair's_order": {"agree": 1, "disagree": 0}, "mean_difference": -0.45, "mean_absolute_difference_as_percent_of_the_mean_size": 13.6, "mean_absolute_difference_in_changes_between_members_as_percent_of_their_mean_size": 37.5}}}]}